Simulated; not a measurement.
{"material": "amorphous Si₆₇Ta₂₆Sc₇ oxide", "family": "silicate, aluminate and oxynitride glasses", "design": {"Al": 0, "Mg": 0, "Sr": 0, "La": 0, "Y": 0, "Sc": 7, "Ta": 26, "Ti": 0, "nitrogen": 0}, "nominal_atomic_percent": {"Si": 21.65, "Ta": 8.4, "Sc": 2.26, "O": 67.69}, "method": "One small cell of this glass, which a learned potential quenched from the melt. r²SCAN in the DFT code relaxed the atoms without spin, in a cell whose volume the potential had set, and HSE06 was run on the result. A gap lies between a cell's highest filled and lowest empty levels at Γ, so tail and defect states count. The formation energy is from the elements' crystals and O₂ and N₂ molecules, with no correction. The quench is many orders of magnitude faster than any real melt's, and the glass has no hydrogen or pores, so a deposited film may be denser or lighter. This composition may crystallise or unmix when it is really melted.", "check_against_measurements": "None of these values has been checked against measurements.", "atoms_in_the_cell": {"O": 52, "Sc": 2, "Si": 17, "Ta": 6}, "shows_crystalline_order": false, "formation_energy_ev_per_atom": -2.956, "r2scan_gap_ev": 4.023, "hse06_gap_ev": 5.176, "relaxation": {"converged": true, "steps": 17, "energy_change_ev": -0.236, "largest_force_left_ev_per_angstrom": 0.034}, "structure_from_the_learned_potential": {"cubic_cell_side_angstrom": 10.634, "positions_angstrom": {"O": [[7.235, 0.828, 7.522], [0.934, 7.96, 2.863], [6.211, 0.625, 10.4], [6.773, 6.457, 7.643], [4.622, 5.083, 2.269], [3.808, 5.011, 5.761], [1.604, 3.351, 0.845], [5.372, 6.986, 5.202], [5.696, 8.739, 8.418], [8.955, 5.601, 9.36], [6.558, 7.209, 1.673], [0.913, 6.017, 9.587], [8.899, 8.456, 2.13], [9.198, 0.113, 9.406], [8.303, 2.532, 5.588], [10.479, 8.551, 8.242], [9.272, 0.252, 4.178], [3.525, 1.157, 8.649], [3.462, 2.948, 4.0], [5.546, 1.004, 2.467], [4.179, 10.317, 4.159], [2.782, 7.214, 4.673], [1.893, 5.485, 2.863], [3.766, 7.188, 7.276], [5.957, 5.172, 10.553], [8.164, 8.066, 9.359], [0.051, 10.304, 2.012], [3.965, 2.483, 6.402], [7.896, 5.107, 5.54], [3.471, 7.464, 2.042], [7.72, 8.475, 6.68], [2.39, 3.504, 8.297], [3.474, 4.715, 10.478], [4.995, 3.341, 8.717], [7.93, 3.746, 3.263], [7.837, 7.357, 4.076], [10.492, 3.481, 9.391], [7.975, 3.0, 9.301], [1.174, 1.099, 3.943], [9.021, 4.129, 0.88], [6.483, 9.329, 2.974], [9.881, 2.152, 2.471], [9.709, 0.045, 6.854], [4.3, 7.287, 10.024], [6.609, 0.336, 4.91], [1.052, 0.191, 8.726], [4.99, 2.767, 0.664], [3.125, 9.229, 8.748], [7.584, 2.054, 1.24], [2.469, 10.633, 6.531], [10.609, 8.123, 0.401], [5.906, 3.54, 4.965]], "Sc": [[2.862, 0.933, 4.872], [2.95, 3.975, 2.25]], "Si": [[3.709, 2.613, 8.017], [10.291, 10.187, 8.279], [4.207, 8.06, 8.612], [2.278, 7.027, 3.094], [5.663, 10.521, 3.65], [4.321, 3.584, 5.211], [3.86, 6.645, 5.739], [6.029, 1.603, 1.088], [4.93, 4.009, 10.205], [10.482, 8.71, 1.923], [7.454, 8.098, 2.691], [9.074, 4.084, 9.883], [8.645, 3.044, 2.007], [10.455, 0.797, 3.168], [7.499, 3.722, 4.816], [7.102, 7.978, 8.167], [2.547, 10.585, 8.116]], "Ta": [[8.265, 0.679, 5.744], [7.148, 6.837, 5.75], [4.92, 6.482, 1.074], [7.646, 1.148, 9.259], [1.569, 4.247, 9.861], [9.988, 7.249, 9.523]]}}, "structure_relaxed_by_dft": {"cubic_cell_side_angstrom": 10.634, "positions_angstrom": {"O": [[7.22, 0.845, 7.555], [0.946, 7.982, 2.94], [6.256, 0.62, 10.397], [6.808, 6.397, 7.681], [4.505, 5.019, 2.229], [3.7, 4.978, 5.758], [1.464, 3.556, 0.83], [5.309, 6.928, 5.31], [5.667, 8.609, 8.532], [9.007, 5.638, 9.372], [6.504, 7.115, 1.883], [0.947, 6.067, 9.534], [8.922, 8.223, 2.165], [9.236, 0.161, 9.377], [8.168, 2.515, 5.543], [10.49, 8.584, 8.252], [9.249, 0.347, 4.194], [3.592, 1.117, 8.595], [3.407, 2.909, 3.995], [5.644, 1.193, 2.513], [4.199, 10.286, 3.973], [2.743, 7.266, 4.808], [1.875, 5.509, 3.021], [3.725, 7.079, 7.398], [5.937, 5.261, 10.544], [8.19, 8.044, 9.425], [10.558, 10.249, 2.03], [4.026, 2.453, 6.373], [7.904, 5.147, 5.38], [3.495, 7.437, 2.194], [7.679, 8.461, 6.787], [2.424, 3.443, 8.265], [3.477, 4.649, 10.408], [5.034, 3.351, 8.691], [7.901, 3.673, 3.179], [7.674, 7.733, 4.258], [10.523, 3.524, 9.281], [8.001, 3.045, 9.263], [1.21, 0.993, 3.897], [9.093, 4.105, 0.837], [6.569, 9.505, 2.666], [9.972, 2.17, 2.472], [9.688, 0.08, 6.83], [4.163, 7.267, 10.145], [6.591, 0.212, 4.879], [1.093, 0.236, 8.606], [5.15, 2.821, 0.611], [3.097, 9.201, 8.755], [7.722, 1.98, 1.144], [2.579, 10.557, 6.468], [0.033, 8.114, 0.438], [5.846, 3.633, 4.866]], "Sc": [[2.911, 0.876, 4.815], [2.795, 3.995, 2.296]], "Si": [[3.772, 2.593, 7.99], [10.312, 10.222, 8.234], [4.156, 7.993, 8.714], [2.281, 7.05, 3.226], [5.69, 10.548, 3.532], [4.264, 3.582, 5.186], [3.789, 6.604, 5.847], [6.123, 1.631, 1.064], [4.973, 4.051, 10.174], [10.469, 8.643, 1.976], [7.427, 8.145, 2.726], [9.128, 4.105, 9.838], [8.715, 3.009, 1.951], [10.463, 0.778, 3.164], [7.448, 3.741, 4.727], [7.098, 7.91, 8.251], [2.605, 10.562, 8.054]], "Ta": [[8.202, 0.654, 5.734], [7.088, 6.821, 5.803], [4.879, 6.474, 1.166], [7.678, 1.191, 9.267], [1.593, 4.284, 9.785], [10.034, 7.282, 9.549]]}}, "run_times": ["a learned potential's quench at 7 K/ps in LAMMPS, 4 melts to a run, 4 runs (396 to 402 atoms): 3,793 to 4,425 s each on 4 vCPUs (AMD EPYC).", "a learned potential's quench of 6 small cells in LAMMPS (77 atoms): 227 s on 4 vCPUs (AMD EPYC).", "r²SCAN relaxation, 6 runs (77 to 83 atoms): 67 to 107 s each on 16 vCPUs (AMD EPYC).", "r²SCAN single point, 6 runs (77 to 83 atoms): 5 to 15 s each on 16 vCPUs (AMD EPYC, Intel Xeon).", "HSE06 single point, 6 runs (77 to 83 atoms): 19 to 43 s each on 16 vCPUs (AMD EPYC, Intel Xeon)."]}